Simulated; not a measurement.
{"series": "Adsorption of water and the alcohols, ROH, on AlN(0001), with NH₂ on three in four of the top Al atoms and NH₃ on the rest", "what_changes": "the group R", "about": "These values are gathered from the members' own records, and the series may have further members that aren't given here. A pair of members is compared in the methods that have both. The methods disagree on it if two put it in opposite orders, each by more than any stated margin, and it's otherwise too close to tell if one is within that margin. Signs are counted likewise. A percentage is null where the mean size is within the margin. Agreement between methods doesn't show that they're right.", "quantities": [{"quantity": "adsorption energy, in eV", "methods_and_checks": ["Plane-wave PAW DFT, with one adsorbate in a periodic slab's cell. A learned potential proposed the poses, r²SCAN+rVV10 relaxed the best, and the other functionals took its lowest structure, which they relaxed again on metals and left as it was elsewhere, so another form may be lower in them. Each value is for the lowest structure found in which the adsorbate stays whole, counted from the clean slab and the free adsorbate, and is negative for binding. A member that reacted in every start, or in effect in its lowest structure, is missing. Reactions weren't searched for and no barrier was calculated, so a member with no remark on a lower product may be only metastable too. Members can also differ in their cell, as each one's coverage shows, and unlike surfaces in their slab's thickness and in how fully they're ended."], "members": [{"member": "H2O", "note": "1.0 per nm²; hydrogen-bonded; its class is unchecked against measurements", "r²SCAN+rVV10": -0.36, "rev-vdW-DF2": -0.31, "RPBE-D3": -0.32, "HSE06-D3": -0.33, "ωB97M-V": -0.32}, {"member": "MeOH", "note": "1.0 per nm²; hydrogen-bonded; its class is unchecked against measurements", "r²SCAN+rVV10": -0.43, "rev-vdW-DF2": -0.38, "RPBE-D3": -0.4, "HSE06-D3": -0.41, "ωB97M-V": -0.4}, {"member": "EtOH", "note": "1.0 per nm²; hydrogen-bonded; its class is unchecked against measurements", "r²SCAN+rVV10": -0.48, "rev-vdW-DF2": -0.42, "RPBE-D3": -0.46, "HSE06-D3": -0.46, "ωB97M-V": -0.46}, {"member": "iPrOH", "note": "1.0 per nm²; hydrogen-bonded; its class is unchecked against measurements", "r²SCAN+rVV10": -0.52, "rev-vdW-DF2": -0.45, "RPBE-D3": -0.48, "HSE06-D3": -0.5, "ωB97M-V": -0.51}], "agreement": {"margin": 0.05, "all methods": {"on_each_member's_sign": {"agree": 4, "disagree": 0}, "on_each_pair's_order": {"agree": 4, "disagree": 0, "too_close_to_tell": 2}}, "rev-vdW-DF2 against r²SCAN+rVV10": {"on_each_member's_sign": {"agree": 4, "disagree": 0}, "on_each_pair's_order": {"agree": 4, "disagree": 0, "too_close_to_tell": 2}, "mean_difference": 0.0575, "mean_absolute_difference_as_percent_of_the_mean_size": 12.8, "mean_absolute_difference_in_changes_between_members_as_percent_of_their_mean_size": 13.2}, "RPBE-D3 against r²SCAN+rVV10": {"on_each_member's_sign": {"agree": 4, "disagree": 0}, "on_each_pair's_order": {"agree": 4, "disagree": 0, "too_close_to_tell": 2}, "mean_difference": 0.0325, "mean_absolute_difference_as_percent_of_the_mean_size": 7.3, "mean_absolute_difference_in_changes_between_members_as_percent_of_their_mean_size": 13.2}, "HSE06-D3 against r²SCAN+rVV10": {"on_each_member's_sign": {"agree": 4, "disagree": 0}, "on_each_pair's_order": {"agree": 4, "disagree": 0, "too_close_to_tell": 2}, "mean_difference": 0.0225, "mean_absolute_difference_as_percent_of_the_mean_size": 5.0, "mean_absolute_difference_in_changes_between_members_as_percent_of_their_mean_size": 5.7}, "ωB97M-V against r²SCAN+rVV10": {"on_each_member's_sign": {"agree": 4, "disagree": 0}, "on_each_pair's_order": {"agree": 4, "disagree": 0, "too_close_to_tell": 2}, "mean_difference": 0.025, "mean_absolute_difference_as_percent_of_the_mean_size": 5.6, "mean_absolute_difference_in_changes_between_members_as_percent_of_their_mean_size": 18.9}}}]}